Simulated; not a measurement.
{"material": "I4/mmm WSi₂(001) on I4/mmm Sr₃Ti₂O₇(001)", "family": "metals on semiconductors and insulators", "design": {"substrate": "Sr3Ti2O7", "film": "WSi2", "fit": 1}, "method": "One abrupt interface between two stoichiometric slabs in vacuum, at 0 K, with the film strained to the substrate. Indices are on the axes of each space group's standard setting. Each crystal was relaxed beforehand in r²SCAN+rVV10 in VASP. The learned potential PET-MAD ranked its faces and endings, and with D3 chose the arrangement, and but for magnetic metals and some other magnets set the film's thinning and inner displacements and each slab's far face, which DFT holds as they are. r²SCAN+rVV10 in our DFT code (PAW, 480 eV, dipole correction) relaxed up to 6 Å on each side of the interface, and the same atoms of each slab alone, for up to three pairs of endings. The values are those of the pair with the highest work of separation less the cost of its two cuts, which is the potential's less what the bare slabs gain in DFT. Band edges are those of the unstrained bulk crystals in HSE06, plus any spin–orbit shift from r²SCAN in VASP, lined up by the atoms' potentials in each slab's middle, and followed to the interface along any field there.", "check_against_measurements": {"summary": "The barriers were compared with published measurements on 249 pairs, whatever face was measured and with a pair's two barriers related by its measured gap, and were 0.45 eV off for electrons and 0.53 for holes (root mean square), with the largest misses on wide gaps. Their differences between two substrates under one metal beat predicting none, though for electrons only narrowly without the gaps of over 5 eV, but those between two metals on one substrate didn't: they were 0.44 eV off against 0.38, though 70% of those measured at 0.2 eV or more had the right sign. The works were compared with those of 62 pairs, mostly from liquid drops on ceramics or glass and then raised by 28% (the median by which the solid metals' calculated surface energies exceed their liquids' measured surface tensions), and were 0.76 J/m² too high on average, most of all on nitrides, SiC and diamond, and their differences were worse than predicting none (1.04 against 0.54 J/m²). The dipole is unchecked. Where two metals' barriers were calculated to differ by 0.65 eV or more, the measured difference was typically a third of that, so a ranking of metals is the calculation's, and may not hold in real contacts. The 25 electron barriers that were calculated at 0.6 eV or less, with 1.5 eV or more for holes, were 0.5 eV too low on average. About a fifth of the library was added after this comparison: most of its magnets, ordered alloys and semimetals, every crystal of over 24 atoms, and those with Pr, Nd or a noble gas. Eleven electron barriers with those metals, seven of them Cr's, were then 0.77 eV off, or 0.43 without Cr on BN, which was 2.2 eV too low. Three more were stopped unfinished.", "properties": {"electron barrier": {"bar": "missed, with an error in a change of substrate of 0.63 eV, against a bar of 0.40 and 1.31 for predicting no change", "least_change_taken_as_resolved": "0.65 eV"}, "hole barrier": {"bar": "missed, with an error in a change of substrate of 0.80 eV, against a bar of 0.40 and 1.71 for predicting no change", "least_change_taken_as_resolved": "0.8 eV"}}, "failed": {"a barrier's change between two metals on one substrate": "an error of 0.44 eV, against a bar of 0.40 and 0.38 for predicting no change", "work of separation": "an error in a change of 1.04 J/m², against a bar of 0.45 and 0.54 for predicting no change"}}, "known_limit": "Against measurements of liquid metals on crystals with a gap, this method's works of separation did worse than predicting no change. They are those of ideal, clean faces, and can be many times the measured ones, above all on diamond, SiC and nitrides. Our DFT code often warns that a k-mesh, which is shifted off Γ, lacks the crystal's symmetry. For 107 bulk crystals with that warning, the HSE06 gaps were within 0.1 eV of VASP's. Its effect on the slabs is untested.", "warnings": ["Nothing tests how far the two crystals would react in time, or whether this interface could be grown. Other faces, endings or oxygen contents can give very different values."], "caution": "Some of these results are doubtful; see the notes after them.", "substrate": {"formula": "Sr3Ti2O7", "space_group": "I4/mmm", "lattice_lengths_A": [3.896, 3.896, 20.329], "face": "(001)", "cells_in_the_ending": 1, "outer_planes_before_relaxing": "SrO, TiO₂ at 2.0 Å", "on_the_relaxed_bare_face": "each element's outermost atom lies at a depth of 0.0 Å for O, 0.2 Å for Sr and 1.9 Å for Ti", "hse06_gap_eV": 3.45, "r2scan_rvv10_gap_without_spin_orbit_coupling_eV": 2.35, "spin_orbit_coupling_included": true, "bare_ionisation_energy_eV": 4.75, "bare_electron_affinity_eV": 1.3}, "film": {"formula": "WSi2", "space_group": "I4/mmm", "lattice_lengths_A": [3.204, 3.204, 7.795], "face": "(001)", "cells_in_the_ending": 1, "outer_planes_before_relaxing": "Si, W at 1.3 Å, Si at 2.6 Å", "on_the_relaxed_bare_face": "each element's outermost atom lies at a depth of 0.0 Å for Si and 1.5 Å for W", "note": "The lattice lengths are the unstrained crystal's, and the bare levels the strained film's.", "bare_work_function_eV": 4.77}, "fit": "8 cells of WSi₂(001) on 5 of Sr₃Ti₂O₇(001), with [1-10] along [2-10], in 75.9 Å² and 192 atoms; the film is strained by −3.9% and −3.9% in the plane and +1.6% along its normal", "values": {"electron_barrier_eV": 0.24, "hole_barrier_eV": 3.22, "work_of_separation_J_per_m2": 1.36, "shortest_distance_across_A": 1.65, "interface_dipole_eV": 3.23}, "standard_errors": {"electron_barrier_eV": 0.2, "hole_barrier_eV": 0.2, "interface_dipole_eV": 0.2}, "definitions": {"electron_barrier_eV": "The substrate's conduction edge less the Fermi level.", "hole_barrier_eV": "The Fermi level less the substrate's valence edge.", "work_of_separation_J_per_m2": "The energy to part the interface into two relaxed slabs, with the film still strained.", "shortest_distance_across_A": "The shortest distance between an atom of the substrate and one of the film.", "interface_dipole_eV": "How far joining raises the film's levels against the substrate's, from where a common vacuum level puts them.", "standard_errors": "Rough allowances for tied endings, a field in a slab, charge in r²SCAN's bands or a semimetal's gap on the k-mesh. They aren't statistical, and leave out the method's own error."}, "search": ["the learned potential PET-MAD, with D3's dispersion, relaxed 32 placings, and has a work of separation of 1.14 J/m² for this one", "Sr₃Ti₂O₇ ends, before relaxing and in one cell of its face, in SrO, TiO₂ at 2.0 Å", "WSi₂ ends, before relaxing and in one cell of its face, in Si, W at 1.3 Å, Si at 2.6 Å"], "other_endings": [], "bonding": "shortest distance across 1.65 Å (Si–O, the film's atom first); contacts within 1.17 times their covalent radii and 0.7 Å of both atoms' shortest: Si–O 2.6 per nm² at 1.65–1.66 Å, Si–Sr 10.5 per nm² at 3.02–3.49 Å", "structure": {"cell_A": [[3.896, 7.792, 0.0], [-7.792, 3.896, 0.0], [0.0, 0.0, 44.8]], "symbols": "O Sr Ti O O Sr O O O Ti Sr O O Sr Ti O O Sr O O O Ti Sr O O Sr Ti O O Sr O O O Ti Sr O O Sr Ti O O Sr O O O Ti Sr O O Sr Ti O O Sr O O O Ti Sr O O Sr Ti O O Sr O O O Ti Sr O O Sr Ti O O Sr O O O Ti Sr O O Sr Ti O O Sr O O O Ti Sr O O Sr Ti O O Sr O O O Ti Sr O O Sr Ti O O Sr O O O Ti Sr O Si W Si Si W Si Si W Si Si W Si Si W Si Si W Si Si W Si Si W Si Si W Si Si W Si Si W Si Si W Si Si W Si Si W Si Si W Si Si W Si Si W Si Si W Si Si W Si Si W Si Si W Si Si W Si Si W Si Si W Si", "substrate_atoms": 120, "positions_from_the_learned_potential_A": [[-0.0, 7.79, 6.74], [-1.94, 5.85, 6.94], [-3.89, 3.9, 8.65], [-0.0, 5.84, 8.69], [-1.95, 7.79, 8.69], [-1.94, 5.85, 10.67], [-3.9, 3.89, 10.66], [-3.9, 5.84, 12.6], [-1.95, 3.9, 12.6], [-3.9, 3.9, 12.63], [-1.95, 5.84, 14.4], [-3.9, 3.9, 14.58], [-1.95, 5.84, 16.87], [-3.9, 3.9, 17.06], [-1.95, 5.84, 18.83], [-1.95, 7.79, 18.86], [-0.0, 5.84, 18.86], [-3.9, 3.9, 20.8], [-2.01, 5.88, 20.86], [-1.94, 3.98, 22.97], [-3.84, 5.84, 23.0], [-1.94, 5.88, 22.65], [-3.9, 3.9, 24.68], [-1.54, 6.11, 25.64], [-3.9, 3.89, 6.74], [-1.94, 9.74, 6.94], [-3.89, 7.79, 8.65], [-0.0, 9.74, 8.69], [-5.85, 3.89, 8.69], [-1.94, 9.74, 10.67], [-3.9, 7.79, 10.66], [-3.9, 9.74, 12.6], [-1.95, 7.79, 12.6], [-3.9, 7.79, 12.63], [-1.95, 9.74, 14.4], [-3.9, 7.79, 14.58], [-1.95, 9.74, 16.87], [-3.9, 7.79, 17.06], [-1.95, 9.74, 18.83], [-5.84, 3.9, 18.86], [-0.0, 9.74, 18.86], [-4.03, 7.79, 20.81], [-1.89, 9.7, 20.86], [-1.94, 7.79, 23.03], [-3.85, 9.71, 22.82], [-1.95, 9.71, 22.65], [-3.92, 7.75, 24.75], [-2.32, 9.46, 25.65], [-3.9, 7.79, 6.74], [-5.84, 5.85, 6.94], [-7.79, 3.9, 8.65], [-3.9, 5.84, 8.69], [1.95, 3.89, 8.69], [-5.84, 5.85, 10.67], [3.89, 7.79, 10.66], [0.0, 1.95, 12.6], [-5.84, 3.9, 12.6], [0.0, 0.0, 12.63], [-5.84, 5.84, 14.4], [-7.79, 3.9, 14.58], [-5.84, 5.84, 16.87], [0.0, 0.0, 17.06], [-5.84, 5.84, 18.83], [1.95, 3.9, 18.86], [-3.9, 5.84, 18.86], [-0.05, 0.06, 20.83], [-5.76, 5.78, 20.81], [-5.85, 3.81, 22.96], [0.0, 1.95, 22.64], [-5.87, 5.85, 22.9], [3.82, 7.72, 24.65], [-5.99, 5.92, 24.68], [3.89, 7.79, 6.74], [1.96, 5.85, 6.94], [0.01, 3.9, 8.65], [-3.9, 9.74, 8.69], [1.95, 7.79, 8.69], [1.95, 5.85, 10.67], [-0.0, 3.89, 10.66], [0.0, 5.84, 12.6], [-5.84, 7.79, 12.6], [0.0, 3.9, 12.63], [1.95, 5.84, 14.4], [0.0, 3.9, 14.58], [1.95, 5.84, 16.87], [0.0, 3.9, 17.06], [1.95, 5.84, 18.83], [1.95, 7.79, 18.86], [-3.9, 9.74, 18.86], [0.05, 3.84, 20.83], [1.95, 5.84, 20.78], [1.94, 3.89, 22.7], [-0.04, 5.87, 22.81], [1.95, 5.85, 22.84], [0.08, 3.99, 24.65], [1.95, 5.85, 24.64], [-0.0, 3.89, 6.74], [-1.94, 1.95, 6.94], [0.01, 7.79, 8.65], [-0.0, 1.95, 8.69], [-1.95, 3.89, 8.69], [-1.94, 1.95, 10.67], [-0.0, 7.79, 10.66], [-3.9, 1.95, 12.6], [1.95, 7.79, 12.6], [0.0, 7.79, 12.63], [-1.95, 1.95, 14.4], [0.0, 7.79, 14.58], [-1.95, 1.95, 16.87], [0.0, 7.79, 17.06], [-1.95, 1.95, 18.83], [-1.95, 3.9, 18.86], [-0.0, 1.95, 18.86], [0.13, 7.8, 20.81], [-2.03, 2.01, 20.81], [1.96, 7.8, 22.69], [-0.05, 9.74, 22.99], [-1.92, 1.95, 22.9], [0.02, 7.86, 24.76], [-1.8, 1.85, 24.68], [-0.47, 3.41, 38.06], [-2.42, 4.38, 36.67], [-0.48, 3.41, 35.42], [-2.43, 4.38, 34.09], [-0.48, 3.41, 32.77], [-2.43, 4.38, 31.44], [-0.49, 3.41, 30.14], [-2.44, 4.37, 28.86], [-0.52, 3.37, 27.57], [1.47, 7.3, 38.06], [-0.48, 8.28, 36.67], [1.47, 7.3, 35.42], [-0.48, 8.28, 34.09], [1.47, 7.3, 32.77], [-0.48, 8.27, 31.44], [1.46, 7.28, 30.11], [-0.48, 8.25, 28.8], [1.51, 7.27, 27.51], [-7.29, 4.38, 38.06], [-1.45, 1.46, 36.67], [-7.29, 4.38, 35.42], [-1.45, 1.46, 34.09], [-7.3, 4.38, 32.77], [-1.46, 1.45, 31.45], [-7.28, 4.38, 30.14], [-1.45, 1.44, 28.89], [-7.25, 4.42, 27.57], [-4.37, 5.36, 38.06], [-6.32, 6.33, 36.67], [-4.37, 5.35, 35.42], [-6.32, 6.33, 34.09], [-4.37, 5.36, 32.77], [-6.32, 6.33, 31.45], [-4.36, 5.38, 30.11], [-6.32, 6.35, 28.89], [-4.37, 5.4, 27.48], [-5.34, 8.28, 38.06], [0.5, 5.36, 36.67], [-5.35, 8.28, 35.42], [0.5, 5.35, 34.09], [-5.35, 8.28, 32.77], [0.49, 5.35, 31.44], [-5.33, 8.29, 30.11], [0.48, 5.34, 28.84], [-5.38, 8.31, 27.51], [-2.42, 9.25, 38.06], [-4.37, 10.23, 36.67], [-2.42, 9.25, 35.42], [-4.37, 10.22, 34.09], [-2.43, 9.25, 32.77], [-4.37, 10.22, 31.44], [-2.41, 9.25, 30.09], [-4.36, 10.24, 28.84], [-2.34, 9.34, 27.3], [-3.4, 2.43, 38.06], [-5.35, 3.41, 36.67], [-3.4, 2.43, 35.42], [-5.35, 3.41, 34.09], [-3.4, 2.43, 32.77], [-5.34, 3.41, 31.44], [-3.41, 2.41, 30.11], [-5.33, 3.43, 28.86], [-3.4, 2.39, 27.48], [-1.45, 6.33, 38.06], [-3.4, 7.3, 36.67], [-1.45, 6.33, 35.42], [-3.4, 7.3, 34.09], [-1.45, 6.33, 32.77], [-3.4, 7.31, 31.44], [-1.46, 6.33, 30.09], [-3.4, 7.33, 28.8], [-1.53, 6.24, 27.3]], "relaxed_positions_A": [[-0.0, 7.79, 6.74], [-1.94, 5.85, 6.94], [-3.89, 3.9, 8.65], [-0.0, 5.84, 8.69], [-1.95, 7.79, 8.69], [-1.94, 5.85, 10.67], [-3.9, 3.89, 10.66], [-3.9, 5.84, 12.6], [-1.95, 3.9, 12.6], [-3.9, 3.9, 12.63], [-1.95, 5.84, 14.4], [-3.9, 3.9, 14.58], [-1.95, 5.84, 16.87], [-3.9, 3.9, 17.06], [-1.95, 5.84, 18.83], [-1.95, 7.79, 18.86], [0.0, 5.84, 18.86], [-3.9, 3.9, 20.82], [-2.0, 5.89, 20.86], [-1.95, 3.99, 22.95], [-3.84, 5.85, 22.98], [-1.94, 5.88, 22.66], [-3.9, 3.9, 24.73], [-1.55, 6.12, 25.71], [-3.9, 3.89, 6.74], [-1.94, 9.74, 6.94], [-3.89, 7.79, 8.65], [-0.0, 9.74, 8.69], [-5.85, 3.89, 8.69], [-1.94, 9.74, 10.67], [-3.9, 7.79, 10.66], [-3.9, 9.74, 12.6], [-1.95, 7.79, 12.6], [-3.9, 7.79, 12.63], [-1.95, 9.74, 14.4], [-3.9, 7.79, 14.58], [-1.95, 9.74, 16.87], [-3.9, 7.79, 17.06], [-1.95, 9.74, 18.83], [-5.84, 3.9, 18.86], [0.0, 9.74, 18.86], [-4.03, 7.79, 20.82], [-1.89, 9.69, 20.86], [-1.95, 7.79, 23.06], [-3.85, 9.71, 22.82], [-1.95, 9.71, 22.66], [-3.94, 7.75, 24.79], [-2.31, 9.46, 25.7], [-3.9, 7.79, 6.74], [-5.84, 5.85, 6.94], [-7.79, 3.9, 8.65], [-3.9, 5.84, 8.69], [1.95, 3.89, 8.69], [-5.84, 5.85, 10.67], [3.89, 7.79, 10.66], [0.0, 1.95, 12.6], [-5.84, 3.9, 12.6], [0.0, 0.0, 12.63], [-5.84, 5.84, 14.4], [-7.79, 3.9, 14.58], [-5.84, 5.84, 16.87], [0.0, 0.0, 17.06], [-5.84, 5.84, 18.83], [1.95, 3.9, 18.86], [-3.9, 5.84, 18.86], [-0.05, 0.06, 20.83], [-5.75, 5.77, 20.79], [-5.84, 3.8, 22.95], [-0.0, 1.95, 22.59], [-5.88, 5.85, 22.89], [3.82, 7.75, 24.69], [-6.03, 5.92, 24.65], [3.89, 7.79, 6.74], [1.96, 5.85, 6.94], [0.01, 3.9, 8.65], [-3.9, 9.74, 8.69], [1.95, 7.79, 8.69], [1.95, 5.85, 10.67], [-0.0, 3.89, 10.66], [0.0, 5.84, 12.6], [-5.84, 7.79, 12.6], [0.0, 3.9, 12.63], [1.95, 5.84, 14.4], [0.0, 3.9, 14.58], [1.95, 5.84, 16.87], [0.0, 3.9, 17.06], [1.95, 5.84, 18.83], [1.95, 7.79, 18.86], [-3.9, 9.74, 18.86], [0.05, 3.84, 20.83], [1.95, 5.84, 20.77], [1.94, 3.89, 22.68], [-0.05, 5.87, 22.81], [1.95, 5.85, 22.84], [0.08, 3.95, 24.7], [1.95, 5.84, 24.63], [-0.0, 3.89, 6.74], [-1.94, 1.95, 6.94], [0.01, 7.79, 8.65], [-0.0, 1.95, 8.69], [-1.95, 3.89, 8.69], [-1.94, 1.95, 10.67], [-0.0, 7.79, 10.66], [-3.9, 1.95, 12.6], [1.95, 7.79, 12.6], [0.0, 7.79, 12.63], [-1.95, 1.95, 14.4], [0.0, 7.79, 14.58], [-1.95, 1.95, 16.87], [0.0, 7.79, 17.06], [-1.95, 1.95, 18.83], [-1.95, 3.9, 18.86], [0.0, 1.95, 18.86], [0.13, 7.8, 20.82], [-2.04, 2.02, 20.79], [1.96, 7.8, 22.68], [-0.05, 9.73, 22.98], [-1.92, 1.95, 22.89], [0.05, 7.84, 24.8], [-1.76, 1.86, 24.65], [-0.47, 3.4, 38.18], [-2.42, 4.38, 36.8], [-0.47, 3.4, 35.54], [-2.42, 4.38, 34.22], [-0.48, 3.41, 32.89], [-2.44, 4.38, 31.54], [-0.52, 3.4, 30.22], [-2.49, 4.38, 28.96], [-0.66, 3.36, 27.56], [1.48, 7.3, 38.18], [-0.48, 8.27, 36.8], [1.47, 7.3, 35.54], [-0.48, 8.27, 34.22], [1.47, 7.3, 32.89], [-0.47, 8.26, 31.53], [1.47, 7.26, 30.21], [-0.48, 8.2, 28.89], [1.56, 7.18, 27.52], [-7.29, 4.38, 38.18], [-1.45, 1.46, 36.8], [-7.29, 4.38, 35.54], [-1.45, 1.46, 34.22], [-7.29, 4.38, 32.89], [-1.45, 1.45, 31.54], [-7.25, 4.39, 30.22], [-1.44, 1.41, 28.96], [-7.12, 4.42, 27.56], [-4.37, 5.35, 38.18], [-6.32, 6.33, 36.8], [-4.37, 5.35, 35.54], [-6.32, 6.33, 34.22], [-4.37, 5.35, 32.89], [-6.32, 6.34, 31.54], [-4.38, 5.42, 30.21], [-6.33, 6.37, 28.95], [-4.39, 5.51, 27.42], [-5.34, 8.27, 38.18], [0.5, 5.35, 36.8], [-5.34, 8.27, 35.54], [0.5, 5.35, 34.22], [-5.35, 8.28, 32.89], [0.49, 5.35, 31.54], [-5.35, 8.31, 30.21], [0.44, 5.33, 28.96], [-5.42, 8.39, 27.52], [-2.42, 9.25, 38.18], [-4.37, 10.22, 36.8], [-2.42, 9.25, 35.54], [-4.37, 10.22, 34.22], [-2.42, 9.25, 32.89], [-4.36, 10.23, 31.54], [-2.37, 9.25, 30.23], [-4.32, 10.24, 28.96], [-2.21, 9.4, 27.35], [-3.39, 2.43, 38.18], [-5.35, 3.4, 36.8], [-3.4, 2.43, 35.54], [-5.35, 3.4, 34.22], [-3.4, 2.43, 32.89], [-5.33, 3.41, 31.54], [-3.39, 2.37, 30.21], [-5.28, 3.41, 28.96], [-3.38, 2.3, 27.42], [-1.45, 6.33, 38.18], [-3.4, 7.3, 36.8], [-1.45, 6.32, 35.54], [-3.4, 7.3, 34.22], [-1.45, 6.33, 32.89], [-3.4, 7.32, 31.53], [-1.5, 6.33, 30.23], [-3.39, 7.38, 28.89], [-1.66, 6.19, 27.36]], "largest_force_eV_per_A": 0.068}, "notes_on_the_results": {"warnings": ["The Fermi level has reached r²SCAN's own conduction band, whose carriers hold it back, so the barriers are less sure. The edges are read just behind the relaxed atoms.", "The crystals have begun to react or mix, and the values include that. These atoms have lost at least half of their shortest bonds to their own crystal, and are bonded to the other: 2 O of Sr₃Ti₂O₇ (from Ti to Si)."]}, "run_times": ["structure search with the learned potential PET-MAD and D3 (192 atoms): 322 s on 16 vCPUs (Intel Xeon).", "r²SCAN+rVV10 potentials and edges of a bulk crystal in our DFT code (12 atoms): 9 s on 16 vCPUs (AMD EPYC).", "HSE06 band edges of a bulk crystal in our DFT code (12 atoms): 14 s on 16 vCPUs (AMD EPYC).", "r²SCAN+rVV10 relaxation of a slab in our DFT code, 3 runs (72 to 192 atoms): 48 to 486 s each on 16 vCPUs (AMD EPYC).", "r²SCAN+rVV10 single point of a slab in our DFT code, 3 runs (72 to 192 atoms): 39 to 1,303 s each on 16 vCPUs (AMD EPYC, Intel Xeon)."]}